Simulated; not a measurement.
{"formula": "PdCuSn2", "space_group": "P-3m1", "property": "Bader charges", "method": {"name": "r²SCAN, with Bader's analysis of the density", "program": "our DFT code", "known_error": "In our tests on over 100 crystals, our DFT code's and VASP's mean charges of an element differed by 0.01 e in the median, and by about 0.3 e at most, in perchlorates, where our DFT code's match a calculation with all the electrons."}, "notes": ["A Bader charge is not an oxidation state: in a salt it's usually smaller, and in an alloy it also counts how the atoms share the space.", "Our own script averages the atoms' charges, and gives any maximum of the density on a bond between two like atoms of a non-metal or metalloid to those atoms.", "Electrons between the atoms, as in an electride, count as an atom's unless the density has a maximum there.", "The values leave out spin–orbit coupling."], "values": {"mean_charges_e": {"Pd": -0.71, "Cu": -0.21, "Sn": 0.46}, "mean_basin_volumes_Å3": {"Pd": 19.9, "Cu": 14.4, "Sn": 21.5}}, "structure": {"cell": {"a": 4.096, "c": 5.32}, "sites": [["Pd", "1a", 0, 0, 0], ["Cu", "1b", 0, 0, 0.5], ["Sn", "2d", "1/3", "2/3", 0.2578]], "relaxed_in": "r²SCAN", "starting_structure": "a guess, made by putting other elements into another crystal's structure, and relaxing or resizing it with learned potentials"}, "ground_state": {"method": "r²SCAN", "program": "our DFT code", "energy_above_hull_meV_per_atom": 8, "magnetic_order": "none"}, "run_times": {"this_property": ["Our DFT code, r²SCAN single point with Bader charges (4 atoms, 3,328 k-points): 24 s on 4 vCPUs (AMD EPYC)."]}}